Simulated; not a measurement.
{"formula": "Sr5PoSe4", "space_group": "I4/m", "property": "band gap", "method": {"name": "HSE06, without phonons or spin–orbit coupling, but for the values that name the coupling", "program": "dft", "known_error": "We have no test against measurement on compounds of Po or At, and in our tests on 56 of Tl, Pb or Bi, HSE06 without spin–orbit coupling missed the measured gap by 0.5 eV on average, and was usually too wide."}, "notes": ["The change that spin–orbit coupling makes to the gap is from HSE06 made self-consistent with it.", "In our tests on 16 gaps under 4 eV, HSE06 with the coupling was 0.2 eV narrower than measured on average, and it can be 1 eV narrower in an ionic crystal.", "Coordinates of k are in the reciprocal axes of the conventional cell.", "The remaining notes are on the crystal's structure and ground state.", "Nearly all the compounds of Po from which the hull is built are copies of like elements' compounds, so a missing competing phase is likelier than usual."], "structure": {"cell": {"a": 10.047, "c": 6.383}, "sites": [["Sr", "2a", 0, 0, 0], ["Sr", "8h", 0.1876, 0.3937, 0], ["Po", "2b", 0, 0, 0.5], ["Se", "8h", 0.1035, 0.6988, 0]], "relaxed_in": "r²SCAN+rVV10", "starting_structure": "a guess, made by putting other elements into another crystal's structure, with its cell estimated from like compounds, by learned potentials and a fit to DFT's volumes"}, "values": {"band_gap_eV": 2.78, "gap_type": "indirect", "valence_top_at": "Γ", "conduction_bottom_at": "zone-boundary point k = (0.5, 0.5, 0)", "least_direct_gap_eV": 3.03, "least_direct_gap_at": "zone-boundary point k = (0.5, 0.5, 0)", "band_gap_with_spin_orbit_eV": 2.36, "least_direct_gap_with_spin_orbit_eV": 2.59}, "ground_state": {"method": "r²SCAN+rVV10", "program": "dft", "energy_above_hull_meV_per_atom": 31, "band_gap_eV": 2.37, "band_gap_with_spin_orbit_eV": 1.98, "magnetic_order": "none"}, "run_times": {"this_property": ["HSE06 single point with band energies, 2 runs (10 atoms): 11 s (3×3×3 k-mesh, bands at 1 k-point) and 76 s (45 k-points, bands at 2 k-points) on 16 vCPUs.", "HSE06+SOC single point with band energies (10 atoms, 3×3×3 k-mesh, bands at 1 k-point): 2.4 min on 32 vCPUs (AMD EPYC).", "Together these used 99 vCPU-minutes."]}}